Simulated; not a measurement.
{"property": "energy of a planar fault", "host": "Al3Sc", "host_structure": "L1₂", "fault": "coherent twin boundary on (1 1 1)", "condition": "+2% of biaxial strain", "series": ["The coherent twin boundary on (1 1 1) in L1₂ Al3Sc, by biaxial strain"], "definition": "The energy is the excess over the perfect crystal, for each unit of the fault's area. The crystal is mirrored across the boundary. The strain lies in the fault's plane, and the crystal is free along the normal.", "method": "r²SCAN, with plane waves and PAW, in a periodic cell of 56 atoms with no vacuum, and two boundaries in its 33 Å. Its structure was searched for in the unstrained neutral crystal. The learned potential PET-MAD relaxed 4 shaken starts, and 4 in cells doubled in the plane. r²SCAN relaxed the ideal structure, the potential's lowest and a shake of the best, with the atoms and the cell's third vector free. No atom was added or removed. The best was then shaken and relaxed again with the biaxial strain, so a quite different form that this favours would be missed. The plane waves faded out smoothly about a cutoff of 330 eV, with Gaussian smearing of 0.2 eV, and energies are taken to zero width. It was relaxed on 7×7×2 k-points, and its energy is on 14×14×3. The DFT code's search for lower electronic states ran on each final structure, on the coarser mesh, and included magnetic ones. PBEsol, RPBE and LDA repeated it as single points on r²SCAN's structures, at 300, 300 and 300 eV. The structures were scaled by 0.996 for PBEsol, 1.013 for RPBE and 0.987 for LDA, which brings the pure host to that functional's own volume. There is no spin–orbit coupling, and no vibration or temperature. Neighbours are listed out to 3.53 Å, or to 1.22 times the nearest one's distance if that is more.", "known_errors": "Boundaries of this sort haven't been checked against measurements. Cells half as long again moved 14 faults' energies by 1.2 mJ/m² (0.5%) on average, and at most by 9 (2.5%). A search with about three times the starts changed none of 19 boundaries drawn at random. A metal's expansion is an estimate, corrected by the finer mesh's stress and a guessed stiffness, and can differ by 0.05 Å from its relaxed structure's. The effect of strain or of carriers hasn't been checked against measurements.", "fault_energy_mJ_per_m2": {"r2SCAN": 32.0, "PBEsol": 46.2, "RPBE": 28.6, "LDA": 56.4}, "agreement": "The methods agree on the sign. They span 27.8, or 68% of their mean size.", "at_the_fault_r2SCAN": {"energy_for_each_cell_of_the_plane_meV": 60.1, "area_of_that_cell_ang2": 30.1, "on_the_coarser_mesh_mJ_per_m2": 30.1, "expansion_along_the_normal_ang": -0.06, "nearest_inequivalent_atoms": [{"element": "Sc", "height_ang": -4.65, "neighbours_ang": "3 Al at 2.881, 3 Al at 2.897, 6 Al at 2.948", "bader_charge_e": 1.28}, {"element": "Al", "height_ang": -4.65, "neighbours_ang": "2 Al at 2.884, 2 Al at 2.896, 1 Sc at 2.899, 1 Sc at 2.914, 2 Al at 2.945, 2 Sc at 2.948, 2 Al at 2.950", "bader_charge_e": -0.43}, {"element": "Al", "height_ang": -2.32, "neighbours_ang": "2 Al at 2.847, 2 Sc at 2.881, 2 Al at 2.884, 2 Al at 2.941, 2 Sc at 2.948, 2 Al at 2.954", "bader_charge_e": -0.39}, {"element": "Sc", "height_ang": -2.28, "neighbours_ang": "6 Al at 2.914, 6 Al at 2.948", "bader_charge_e": 1.29}, {"element": "Al", "height_ang": 0.0, "neighbours_ang": "2 Al at 2.755, 4 Al at 2.847, 2 Sc at 2.915, 2 Sc at 2.950, 2 Al at 3.140", "bader_charge_e": -0.52}, {"element": "Sc", "height_ang": 0.0, "neighbours_ang": "6 Al at 2.881, 6 Al at 2.950", "bader_charge_e": 1.3}]}, "perfect_crystal_r2SCAN": {"space_group": "Pm-3m (221)", "unstrained_cell_to_which_the_indices_refer": {"a_ang": 4.087, "b_ang": 4.087, "c_ang": 4.087, "alpha": 90.0, "beta": 90.0, "gamma": 90.0}, "bulk_modulus_at_fixed_shape_and_sites_GPa": 94, "stress_xx_yy_zz_GPa_tension_positive": [4.0, 4.0, 0.0], "atoms": [{"element": "Al", "neighbours_ang": "4 Al at 2.894, 2 Sc at 2.894, 4 Al at 2.948, 2 Sc at 2.948", "bader_charge_e": -0.43}, {"element": "Sc", "neighbours_ang": "6 Al at 2.894, 6 Al at 2.948", "bader_charge_e": 1.28}]}, "structure_r2SCAN": {"space_group": "P6_3/mmc (194)", "cell_ang": [[5.895, 0.0, 0.0], [2.948, 5.105, 0.0], [0.0, 0.0, 32.653]], "atoms_ang": ["Sc 2.944 1.705 1.248", "Al 7.365 4.258 1.250", "Al 5.891 1.706 1.250", "Al 4.418 4.258 1.250", "Sc -0.004 0.003 3.594", "Al 4.419 2.557 3.594", "Al 2.944 0.002 3.594", "Al 1.469 2.557 3.594", "Sc 5.891 3.407 5.961", "Al 1.467 0.852 5.921", "Al 2.944 3.411 5.921", "Al 4.421 0.852 5.921", "Al 4.321 4.314 8.243", "Al 5.891 1.594 8.243", "Al 7.462 4.314 8.243", "Sc 2.944 1.705 8.243", "Al 4.421 0.852 10.565", "Al 2.944 3.411 10.565", "Al 1.467 0.852 10.565", "Sc 5.891 3.407 10.525", "Al 1.469 2.557 12.892", "Al 2.944 0.002 12.892", "Al 4.419 2.557 12.892", "Sc -0.004 0.003 12.892", "Al 4.418 4.258 15.236", "Al 5.891 1.706 15.236", "Al 7.365 4.258 15.236", "Sc 2.944 1.705 15.238", "Al 4.417 0.855 17.576", "Al 2.944 3.406 17.576", "Al 1.471 0.855 17.576", "Sc 5.891 3.407 17.574", "Al 1.471 2.555 19.920", "Al 2.944 0.005 19.920", "Al 4.416 2.555 19.920", "Sc -0.004 0.003 19.920", "Al 4.414 4.260 22.247", "Al 5.891 1.701 22.247", "Al 7.368 4.260 22.247", "Sc 2.944 1.705 22.287", "Al 4.514 0.799 24.569", "Al 2.944 3.518 24.569", "Al 1.374 0.799 24.569", "Sc 5.891 3.407 24.569", "Sc 2.944 1.705 26.851", "Al 7.368 4.260 26.891", "Al 5.891 1.701 26.891", "Al 4.414 4.260 26.891", "Sc -0.004 0.003 29.219", "Al 4.416 2.555 29.218", "Al 2.944 0.005 29.218", "Al 1.471 2.555 29.218", "Sc 5.891 3.407 31.564", "Al 1.471 0.855 31.563", "Al 2.944 3.406 31.563", "Al 4.417 0.855 31.563"]}, "run_times": ["r²SCAN relaxation of the perfect crystal, in the DFT code (4 atoms): 14 s on 8 vCPUs (AMD EPYC).", "a search of a boundary's structures on the learned potential PET-MAD (56 atoms): 54 s on 16 vCPUs (AMD EPYC).", "r²SCAN relaxation of a fault, with single points of it and of the perfect crystal, in the DFT code (56 atoms): 358 s on 16 vCPUs (AMD EPYC).", "r²SCAN relaxation of a fault under its strain or carriers, with single points of it and of the perfect crystal, in the DFT code (56 atoms): 847 s on 16 vCPUs (Intel Xeon).", "PBEsol search for the perfect crystal's volume, in the DFT code (4 atoms): 5 s on 8 vCPUs (AMD EPYC).", "PBEsol single points on r²SCAN's structures, in the DFT code (56 atoms): 103 s on 16 vCPUs (AMD EPYC).", "RPBE search for the perfect crystal's volume, in the DFT code (4 atoms): 6 s on 8 vCPUs (AMD EPYC).", "RPBE single points on r²SCAN's structures, in the DFT code (56 atoms): 134 s on 16 vCPUs (AMD EPYC).", "LDA search for the perfect crystal's volume, in the DFT code (4 atoms): 5 s on 8 vCPUs (AMD EPYC).", "LDA single points on r²SCAN's structures, in the DFT code (56 atoms): 89 s on 16 vCPUs (AMD EPYC)."]}